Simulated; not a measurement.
{"property": "nucleation of a metal on a surface: a small cluster, flat against heaped", "metal": "Al", "atoms": 2, "substrate": "bare TaC(100)", "series": ["Al clusters on bare TaC(100), by the number of atoms", "Clusters of 2 atoms on bare TaC(100), by the metal", "Clusters of 2 Al atoms, by the substrate"], "slab": "The slab was cut from the bulk crystal, with 4 atomic layers. The lowest 2 are held at the bulk's places. Its cell has 104 atoms. ", "method": "Plane-wave PAW DFT, with a dipole correction, a 3×3 k-mesh and 0.15 eV of Gaussian smearing, from which the energies are extrapolated to none. r²SCAN+rVV10 (cutoff 450 eV) chose the structures. RPBE (420 eV) and PBEsol (420 eV) relaxed those again wherever they give a value, with no wider search. All are on r²SCAN+rVV10's lattice. In the DFT code each final energy had a search for lower electronic states with collinear spins, which doesn't try every magnetic order. There is no spin–orbit, zero-point or thermal term, and no vibrations were calculated. The free atom is in each method's lowest state, which needn't be the real atom's.", "search": "The learned potentials PET-MAD-S v1.6.0 and PET-OMat-S v1.0.0 (with D3) and a third one relaxed 350 random, grown and altered starts, and any that split or came within 4.3 Å of its periodic image was dropped. r²SCAN+rVV10 at 450 eV on a 2×2 k-mesh shifted off Γ began to relax 8 of their low structures, and went on with 2, of which 1 had the full settings. A potential also chose some of the relaxations' steps, but every structure here ends on DFT's own forces (at most 0.06 eV/Å, or 0.08 in the other relaxed methods).", "definitions": "A cluster is heaped if an atom sits on top of others, or stands over 1.2 Å above one and clearly further from the slab, so an upright one counts. Any other is called flat, and can be tilted, puckered or even three-dimensional. Either may be a saddle. One under which a bond of the slab has parted counts apart, as reacted. Reactions, alloying and defects weren't searched for. But for their difference, the energies are of the lower of flat and heaped, and a positive binding is a gain.", "known_errors": "This method missed our own marks against measurements. In r²SCAN+rVV10, dimers' binding on metals had a median error of 47% (0.09 eV; always guessing the measured median gives 34%), too strong in 6 of 14, with the right sign in 10 of 11 changes over 0.1 eV. Lone atoms' binding, nearly all on metals, had a median error of 26% (0.53 eV; always guessing the measured median gives 15%), too strong in 21 of 26, with the right sign in 48 of 62 changes over 0.1 eV. Whether the flat cluster of six is the lower gave the observed wetting in 50 of 59 pairs, and wrongly said 'wets' in 9 and 'does not wet' in 0, while guessing that metals alone are wetted gets 50. No nitride, silica or passivated face was among these. A search of twice the effort from another seed, on 25 random pairs of this sort, ended over 0.1 eV lower for 8 of 129 structures and as much higher for 1 (by at most 1.2 eV, or 11% of that one's binding against free atoms). It found 6 forms that the first hadn't, and missed 3. With a denser mesh (and a metal one layer thicker) or a wider sheet, the binding per atom of 12 clusters of four against free atoms moved by at most 0.09 eV (2%). Heaped less flat moved by at most 0.11 eV (10% of its mean size), but for one case whose new search missed the lowest heap, by 2.0 eV.", "energies_eV": {"binding per atom, against lone adatoms": {"r²SCAN+rVV10": 0.26, "RPBE": 0.27, "PBEsol": 0.27}, "binding of the last atom, against a lone adatom": {"r²SCAN+rVV10": 0.53, "RPBE": 0.54, "PBEsol": 0.54}, "energy per atom over the bulk metal": {"r²SCAN+rVV10": 0.12, "RPBE": 0.24, "PBEsol": 0.16}, "binding per atom, against free atoms": {"r²SCAN+rVV10": 3.62, "RPBE": 2.92, "PBEsol": 3.64}}, "agreement_on_the_sign": {"binding per atom, against lone adatoms": "all 3 methods agree"}, "forms_not_found": {"heaped": "Of the heaped structures that r²SCAN+rVV10 followed, 1 became flat."}, "structures_in_r²SCAN+rVV10": {"surface_cell_ang": [[11.35, 0.0], [0.0, 11.35]], "flat": {"shape": "a line", "raised_atoms": 0, "distances_between_neighbours_ang": [2.85], "each_atom's_nearest_in_the_slab_ang": ["C 2.01", "C 2.01"], "heights_over_the_clean_slab's_highest_atom_but_H_ang": [1.9, 1.9], "largest_move_of_a_slab_atom_but_H_ang": 0.11, "bader_charge_e": 1.15, "atoms'_Hirshfeld_moments_muB": [0.0, 0.0], "moment_of_the_cell_muB": 0.0, "work_function_eV": 4.19, "binding_within_the_cluster_lifted_off_and_frozen_eV": 1.61, "binding_of_that_frozen_cluster_to_the_slab_eV": 5.63, "distance_to_its_periodic_image_ang": 9.1, "atoms_from_its_middle_ang": ["Al -0.79 -1.18 0.00", "Al 0.79 1.18 0.00"], "nearest_slab_atoms_ang": ["C 0.86 1.29 -2.01", "C -0.86 -1.29 -2.01", "Ta 1.37 -0.92 -2.03", "Ta -1.37 0.92 -2.03", "Ta 3.08 1.75 -2.02", "Ta -3.08 -1.75 -2.02", "Ta 0.43 3.52 -2.02", "Ta -0.43 -3.52 -2.02"]}}, "lone_adatom": {"binding_against_the_free_atom_eV": {"r²SCAN+rVV10": 3.35, "RPBE": 2.65, "PBEsol": 3.38}, "in_r²SCAN+rVV10": {"each_atom's_nearest_in_the_slab_ang": ["C 1.99"], "heights_over_the_clean_slab's_highest_atom_but_H_ang": [1.88], "largest_move_of_a_slab_atom_but_H_ang": 0.11, "bader_charge_e": 0.61, "atoms'_Hirshfeld_moments_muB": [0.0], "moment_of_the_cell_muB": 0.0, "work_function_eV": 4.02}}, "free_atom's_unpaired_electrons": {"r²SCAN+rVV10": 1.0, "RPBE": 1.0, "PBEsol": 1.0}, "bulk_metal_cohesive_energy_eV": {"r²SCAN+rVV10": 3.74, "RPBE": 3.16, "PBEsol": 3.81}, "clean_slab_in_r²SCAN+rVV10": {"work_function_eV": 3.57}, "run_times": ["relaxations with a learned potential, and not DFT, 4 runs (105 to 106 atoms): 1 to 19 s each on one shared H100.", "search for a cluster's structures on the learned potential PET-MAD-S v1.6.0, 2 runs (105 to 106 atoms): 149 to 399 s each on 8 vCPUs (AMD EPYC).", "search for a cluster's structures on the learned potential PET-OMat-S v1.0.0, 2 runs (105 to 106 atoms): 103 to 307 s each on 8 vCPUs (AMD EPYC, Intel Xeon).", "r²SCAN+rVV10 points of a first look at a cluster, in the DFT code, 3 runs (105 to 106 atoms): 11 to 17 s each on one H100.", "r²SCAN+rVV10 points of a first look at a cluster (first steps chosen on PET-MAD-S v1.6.0, corrected to them), in the DFT code, 3 runs (105 to 106 atoms): 19 to 26 s each on one H100.", "r²SCAN+rVV10 points of a first look at a cluster (first steps chosen on PET-OMat-S v1.0.0, corrected to them), in the DFT code, 5 runs (105 to 106 atoms): 18 to 31 s each on one H100.", "r²SCAN+rVV10 points that relax a cluster (first steps chosen on PET-OMat-S v1.0.0, corrected to them), in the DFT code (106 atoms): 27 s on one H100.", "r²SCAN+rVV10 points that relax a cluster, with the search for lower states (first steps chosen on PET-MAD-S v1.6.0, corrected to them), in the DFT code, 2 runs (105 to 106 atoms): 53 to 56 s each on one H100.", "RPBE points that relax a cluster, with the search for lower states (first steps chosen on PET-MAD-S v1.6.0, corrected to them), in the DFT code, 2 runs (105 to 106 atoms): 38 to 44 s each on one H100.", "PBEsol points that relax a cluster, with the search for lower states (first steps chosen on PET-MAD-S v1.6.0, corrected to them), in the DFT code, 2 runs (105 to 106 atoms): 37 to 39 s each on one H100.", "r²SCAN+rVV10 single points of a cluster lifted off its slab, with the search for lower states, in the DFT code (2 atoms): 14 s on one H100.", "r²SCAN+rVV10 relaxation of a clean slab (104 atoms): 1,177 s on 16 vCPUs (AMD EPYC).", "test of whether clusters break a slab's bonds, on the learned potential PET-MAD-S v1.6.0 (108 atoms): 169 s on 4 vCPUs (AMD EPYC).", "test of whether clusters break a slab's bonds, on the learned potential PET-OMat-S v1.0.0 (108 atoms): 120 s on 4 vCPUs (AMD EPYC).", "drawing of a cluster's random starts, 14 runs (105 to 110 atoms): 2 to 4 s each on 4 vCPUs (AMD EPYC, Intel Xeon).", "RPBE relaxation of a clean slab, 2 runs (104 atoms): 43 to 928 s each on 16 vCPUs (AMD EPYC, Intel Xeon).", "PBEsol relaxation of a clean slab, 2 runs (104 atoms): 40 to 689 s each on 16 vCPUs (AMD EPYC, Intel Xeon).", "r²SCAN+rVV10 single point of a clean slab, with the search for lower states, in the DFT code (104 atoms): 771 s on 16 vCPUs (AMD EPYC).", "r²SCAN+rVV10 states of a free atom in the DFT code (1 atoms): 222 s on 8 vCPUs (AMD EPYC).", "r²SCAN+rVV10 relaxation of a bulk metal in the DFT code (1 atoms): 7 s on 8 vCPUs (AMD EPYC).", "RPBE single point of a clean slab, with the search for lower states, in the DFT code (104 atoms): 477 s on 16 vCPUs (AMD EPYC).", "RPBE states of a free atom in the DFT code (1 atoms): 41 s on 8 vCPUs (AMD EPYC).", "RPBE relaxation of a bulk metal in the DFT code (1 atoms): 6 s on 8 vCPUs (AMD EPYC).", "PBEsol single point of a clean slab, with the search for lower states, in the DFT code (104 atoms): 476 s on 16 vCPUs (AMD EPYC).", "PBEsol states of a free atom in the DFT code (1 atoms): 65 s on 8 vCPUs (AMD EPYC).", "PBEsol relaxation of a bulk metal in the DFT code (1 atoms): 5 s on 8 vCPUs (AMD EPYC)."]}